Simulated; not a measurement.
{"formula": "Zr5Ir2In4", "space_group": "Pbam", "property": "orbital make-up of the electronic states", "method": {"name": "r²SCAN, with Löwdin's projections of the states", "program": "our DFT code", "known_error": "In our tests on 61 crystals, our DFT code and VASP agreed within 0.05 eV on a centre and 1 point on a share nine times in ten, but another choice of orbitals often changes a share by 10 to 60% of itself, and typically moves a centre by 0.1 eV, or by 0.3 for an early metal's d and 0.7 for a metal's p."}, "notes": ["Our DFT code projects the states on free atoms' orbitals, made orthogonal by Löwdin's method, and our own script averages over energy, so counts and shares are approximate.", "A shell's centre is the mean energy of the middle 80% of its filled states, over all its element's atoms, and its marks are the means around their 10% and 90% points. Its count includes its share of the bonds, so a formally empty shell has one too.", "Energies are from the Fermi level, and states are counted down to −12 eV, or −17 for Zr 4d, In 5s and In 5p. A shell may have gaps between its marks, so its centre is a mean and needn't be a level. Weight in a distant band can pull a mark far out, and the centre too.", "Densities of states are of both spins, and are converged to about 5%, except beside narrow peaks and in dips. Those at the Fermi level are averaged over about 0.1 eV, so beside a steep edge they take in its tail.", "The rest of the states lies in shells that aren't named, such as most elements' outer s, or in no orbital, as between the atoms. Most metals' empty p shells aren't projected on, so their neighbours' counts and shares take in part of that weight.", "These states are calculated without spin–orbit coupling, which would split In 5p and Ir 5d."], "values": {"filled_shells": {"Zr 4d": {"electrons_per_atom": 3.0, "centre_eV": -2.41, "lower_mark_eV": -5.3, "upper_mark_eV": -0.5}, "Ir 5d": {"electrons_per_atom": 8.0, "centre_eV": -3.42, "lower_mark_eV": -4.6, "upper_mark_eV": -1.7}, "In 5s": {"electrons_per_atom": 1.1, "centre_eV": -6.41, "lower_mark_eV": -8.3, "upper_mark_eV": -2.9}, "In 5p": {"electrons_per_atom": 2.3, "centre_eV": -2.98, "lower_mark_eV": -6.3, "upper_mark_eV": -0.9}}, "states_at_the_fermi_level_per_eV_per_atom": 0.25, "mean_states_per_eV_per_atom_in_ranges_from_the_fermi_level": {"−1.5 to 0 eV": 0.58, "−0.3 to 0 eV": 0.29, "0 to 0.3 eV": 0.38, "0 to 1.5 eV": 0.77}, "shares_at_the_fermi_level_percent": {"Zr 4d": 57, "Ir 5d": 16, "In 5p": 15, "In 5s": 2, "the rest": 9}, "states_at_the_fermi_level_per_eV_per_atom_of_its_element": {"Zr 4d": 0.31, "Ir 5d": 0.22, "In 5s": 0.016, "In 5p": 0.11}}, "structure": {"cell": {"a": 7.637, "b": 17.509, "c": 3.412}, "sites": [["Zr", "2a", 0, 0, 0], ["Zr", "4g", 0.1373, 0.4192, 0], ["Zr", "4g", 0.2402, 0.7225, 0], ["Ir", "4h", 0.0509, 0.307, 0.5], ["In", "4h", 0.0602, 0.851, 0.5], ["In", "4h", 0.1995, 0.5669, 0.5]], "relaxed_in": "r²SCAN", "starting_structure": "a guess, made by putting other elements into another crystal's structure, and relaxing or resizing it with learned potentials"}, "ground_state": {"method": "r²SCAN", "program": "our DFT code", "energy_above_hull_meV_per_atom": 0, "magnetic_order": "none"}, "notes_on_the_results": {"notes": ["Within 1.5 eV of the Fermi level the density of states, per eV and atom and averaged over about 0.1 eV, is highest (1.25) at the upper end of that range. Within 1.5 eV of the Fermi level it is lowest (0.25) at −0.05 eV."]}, "run_times": {"this_property": ["Our DFT code, r²SCAN single point with density of states (22 atoms, 150 k-points, 684-point k-mesh for the density of states): 3.8 min on 16 vCPUs (Intel Xeon)."]}}